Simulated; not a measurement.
{"material": "I-42d ZnSiAs₂(100) on Pmc2₁ AlInN₂(100) [wurtzite (11-20)]", "family": "junctions of semiconductors and insulators", "design": {"substrate": "AlInN2", "film": "ZnSiAs2", "fit": 1}, "method": "One abrupt interface between two stoichiometric slabs in vacuum, at 0 K, with the film strained to the substrate. Indices are on the axes of each space group's standard setting. Each crystal was relaxed beforehand in r²SCAN+rVV10 in VASP. The learned potential PET-MAD ranked its faces and endings, and with D3 chose the arrangement, and but for magnetic metals and some other magnets set the film's thinning and inner displacements and each slab's far face, which DFT holds as they are. r²SCAN+rVV10 in our DFT code (PAW, 480 eV, dipole correction) relaxed up to 6 Å on each side of the interface, and the same atoms of each slab alone, for up to three pairs of endings. The values are those of the pair with the highest work of separation less the cost of its two cuts, which is the potential's less what the bare slabs gain in DFT. Band edges are those of the unstrained bulk crystals in HSE06, plus any spin–orbit shift from r²SCAN in VASP, lined up by the atoms' potentials in each slab's middle, and followed to the interface along any field there.", "check_against_measurements": {"summary": "The valence offsets were compared with published measurements on 103 pairs, whatever face was measured, and the conduction offsets on 40, many of them derived from measured gaps. They were 0.91 and 0.93 eV off (root mean square). Half of the valence offsets were within 0.38 eV, but 19 missed by over 1 eV, and the worst by 3.9 eV. Sorted afterwards, those with a face that is said to be made neutral by a partly filled plane, or with a warning of a field, did no better than predicting no change, and those with a gap of over 6 eV were about 1.2 eV off. The work and the dipole are unchecked. About a fifth of the library was added after this comparison: most of its magnets, ordered alloys and semimetals, every crystal of over 24 atoms, and those with Pr, Nd or a noble gas.", "properties": {"valence offset": {"bar": "missed, with a mean error in a change of 0.92 eV, against a bar of 0.35 and 1.76 for predicting no change", "least_change_taken_as_resolved": "0.95 eV"}, "conduction offset": {"bar": "missed, with a mean error in a change of 0.70 eV, against a bar of 0.35 and 1.42 for predicting no change", "least_change_taken_as_resolved": "0.95 eV"}}}, "warnings": ["Under this face, AlInN₂'s ordered cell has planes with unlike shares of In and Al, where a random alloy's are alike. So its bare levels and the values belong to this ordering and ending, and needn't be the alloy's.", "AlInN₂ is a small ordered cell, which stands for a crystal whose mixed atoms are usually disordered. Its gap and band edges may differ from a random one's by a few tenths of an eV.", "Nothing tests how far the two crystals would react in time, or whether this interface could be grown. Other faces, endings or oxygen contents can give very different values."], "caution": "Some of these results are doubtful; see the notes after them.", "substrate": {"formula": "AlInN2", "space_group": "Pmc2_1", "lattice_lengths_A": [3.288, 5.762, 5.368], "face": "(100)", "cells_in_the_ending": 1, "outer_planes_before_relaxing": "In₂N₂, Al₂N₂ at 1.6 Å", "on_the_relaxed_bare_face": "each element's outermost atom lies at a depth of 0.0 Å for N, 0.0 Å for In and 1.6 Å for Al", "hse06_gap_eV": 2.51, "r2scan_rvv10_gap_without_spin_orbit_coupling_eV": 1.75, "spin_orbit_coupling_included": true, "bare_ionisation_energy_eV": 5.72, "bare_electron_affinity_eV": 3.2}, "film": {"formula": "ZnSiAs2", "space_group": "I-42d", "lattice_lengths_A": [5.592, 5.592, 10.902], "face": "(100)", "cells_in_the_ending": 1, "outer_planes_before_relaxing": "As₂, Zn₂Si₂ at 1.4 Å, As₄ at 2.8 Å (the cut goes through a plane of As₄, and leaves it partly filled, with As₂)", "on_the_relaxed_bare_face": "each element's outermost atom lies at a depth of 0.0 Å for As, 1.5 Å for Si and 1.7 Å for Zn", "note": "The lattice lengths are the unstrained crystal's, and the bare levels the strained film's.", "hse06_gap_eV": 1.69, "r2scan_rvv10_gap_without_spin_orbit_coupling_eV": 1.37, "spin_orbit_coupling_included": true, "bare_ionisation_energy_eV": 5.32, "bare_electron_affinity_eV": 3.63}, "fit": "1 cell of ZnSiAs₂(100) on 2 of AlInN₂(100), with [010] along [010], in 61.9 Å² and 160 atoms; the film is strained by +3.0% and −1.5% in the plane and −0.5% along its normal", "values": {"valence_offset_eV": 1.48, "conduction_offset_eV": 0.66, "work_of_separation_J_per_m2": 1.38, "shortest_distance_across_A": 1.91, "interface_dipole_eV": 1.08, "alignment": "staggered (type II), with the lower conduction edge in AlInN₂ and the higher valence edge in ZnSiAs₂"}, "standard_errors": {}, "definitions": {"valence_offset_eV": "The film's valence edge less the substrate's.", "conduction_offset_eV": "The film's conduction edge less the substrate's.", "work_of_separation_J_per_m2": "The energy to part the interface into two relaxed slabs, with the film still strained.", "shortest_distance_across_A": "The shortest distance between an atom of the substrate and one of the film.", "interface_dipole_eV": "How far joining raises the film's levels against the substrate's, from where a common vacuum level puts them."}, "search": ["the learned potential PET-MAD, with D3's dispersion, relaxed 32 placings of 2 pairs of endings, and has a work of separation of 1.46 J/m² for this one", "AlInN₂ ends, before relaxing and in one cell of its face, in In₂N₂, Al₂N₂ at 1.6 Å", "ZnSiAs₂ ends, before relaxing and in one cell of its face, in As₂, Zn₂Si₂ at 1.4 Å, As₄ at 2.8 Å (the cut goes through a plane of As₄, and leaves it partly filled, with As₂)", "AlInN₂'s indices are on its ordered cell's axes, and its (100) is the (11-20) face of its parent wurtzite"], "other_endings": ["in the same DFT with AlInN₂ ending in Al₂N₂, In₂N₂ at 1.6 Å, which ranks 0.20 J/m² behind: valence offset +1.38 eV, conduction offset +0.56 eV, dipole −0.09 eV and work of separation 1.17 J/m², with a bare ionisation energy of 6.79 eV for AlInN₂ and Si–N nearest across (its joined cell's furthest atom, of N, moved 1.67 Å; less sure, for a rearranged joined cell)"], "bonding": "shortest distance across 1.91 Å (As–N, the film's atom first); contacts within 1.17 times their covalent radii and 0.7 Å of both atoms' shortest: As–N 3.2 per nm² at 1.91–1.95 Å, Zn–N 3.2 per nm² at 1.98–2.01 Å, As–In 1.6 per nm² at 2.63 Å, Si–In 1.6 per nm² at 2.75 Å", "structure": {"cell_A": [[0.0, 5.762, 0.0], [-10.736, 0.0, 0.0], [0.0, 0.0, 56.0]], "symbols": "Al Al N N In In N N Al Al N N In In N N Al Al N N In In N N Al Al N N In In N N Al Al N N In In N N Al Al N N In In N N Al Al N N In In N N Al Al N N In In N N Al Al N N In In N N Al Al N N In In N N Al Al N N In In N N Al Al N N In In N N As As Zn Zn Si Si As As As As Zn Zn Si Si As As As As Zn Zn Si Si As As As As Zn Zn Si Si As As As As Zn Zn Si Si As As As As Zn Zn Si Si As As As As Zn Zn Si Si As As As As Zn Zn Si Si As As", "substrate_atoms": 96, "positions_from_the_learned_potential_A": [[-2.61, 3.59, 7.72], [-5.29, 2.18, 7.72], [-0.86, 3.67, 7.41], [-3.54, 2.1, 7.41], [-5.39, 4.79, 8.99], [-2.71, 0.98, 8.99], [-3.22, 4.67, 9.11], [-0.54, 1.09, 9.11], [-2.67, 3.79, 10.75], [-5.35, 1.97, 10.75], [-0.78, 3.68, 10.7], [-3.47, 2.08, 10.7], [-5.36, 4.75, 12.36], [-2.68, 1.01, 12.36], [-3.18, 4.67, 12.36], [-0.5, 1.09, 12.36], [-2.67, 3.81, 14.01], [-5.36, 1.96, 14.01], [-0.8, 3.65, 14.01], [-3.48, 2.11, 14.01], [-5.36, 4.75, 15.65], [-2.68, 1.01, 15.65], [-3.18, 4.67, 15.65], [-0.5, 1.09, 15.65], [-2.67, 3.81, 17.3], [-5.36, 1.96, 17.3], [-0.8, 3.65, 17.3], [-3.48, 2.11, 17.3], [-5.36, 4.75, 18.94], [-2.68, 1.01, 18.94], [-3.18, 4.67, 18.94], [-0.5, 1.09, 18.94], [-2.67, 3.81, 20.58], [-5.36, 1.96, 20.58], [-0.8, 3.65, 20.58], [-3.48, 2.11, 20.58], [-5.35, 4.76, 22.18], [-2.66, 0.99, 22.21], [-3.17, 4.65, 22.27], [-0.5, 1.1, 22.25], [-2.67, 3.75, 23.9], [-5.35, 1.94, 23.68], [-0.79, 3.65, 23.99], [-3.48, 2.06, 23.87], [-5.36, 4.59, 25.44], [-2.81, 0.93, 25.6], [-3.21, 4.55, 25.56], [-0.66, 1.01, 25.48], [-7.98, 3.59, 7.72], [-10.66, 2.18, 7.72], [-6.23, 3.67, 7.41], [-8.91, 2.1, 7.41], [-0.03, 4.79, 8.99], [-8.08, 0.98, 8.99], [-8.59, 4.67, 9.11], [-5.9, 1.09, 9.11], [-8.04, 3.79, 10.75], [-10.72, 1.97, 10.75], [-6.15, 3.68, 10.7], [-8.83, 2.08, 10.7], [-10.73, 4.75, 12.36], [-8.05, 1.01, 12.36], [-8.55, 4.67, 12.36], [-5.87, 1.09, 12.36], [-8.04, 3.81, 14.01], [-10.73, 1.96, 14.01], [-6.16, 3.65, 14.01], [-8.85, 2.11, 14.01], [-10.73, 4.75, 15.65], [-8.05, 1.01, 15.65], [-8.55, 4.67, 15.65], [-5.87, 1.09, 15.65], [-8.04, 3.81, 17.3], [-10.73, 1.96, 17.3], [-6.16, 3.65, 17.3], [-8.85, 2.11, 17.3], [-10.73, 4.75, 18.94], [-8.05, 1.01, 18.94], [-8.55, 4.67, 18.94], [-5.87, 1.09, 18.94], [-8.04, 3.81, 20.58], [-10.73, 1.96, 20.58], [-6.16, 3.65, 20.58], [-8.85, 2.11, 20.58], [-0.04, 4.74, 22.25], [-8.09, 1.02, 22.25], [-8.6, 4.69, 22.2], [-5.91, 1.06, 22.14], [-8.07, 3.84, 23.78], [-0.03, 1.93, 23.91], [-6.2, 3.61, 23.78], [-8.89, 2.16, 23.92], [-0.03, 4.73, 25.67], [-8.05, 1.29, 25.68], [-8.59, 4.87, 25.36], [-5.9, 0.97, 25.17], [-0.34, 1.68, 48.59], [-2.11, 5.57, 48.45], [-5.38, 2.74, 46.79], [-9.49, 0.94, 46.92], [-1.12, 3.51, 47.14], [-3.66, 0.97, 46.95], [-2.23, 2.16, 45.53], [-4.89, 5.01, 45.83], [-10.25, 4.7, 45.82], [-7.58, 2.0, 45.76], [-0.83, 0.5, 44.36], [-3.67, 3.55, 44.26], [-6.3, 0.52, 44.39], [-8.91, 3.43, 44.37], [-7.62, 4.89, 43.03], [-10.3, 2.08, 42.96], [-4.95, 1.93, 42.96], [-2.25, 4.89, 42.89], [-6.28, 3.46, 41.57], [-8.97, 0.57, 41.56], [-0.91, 3.45, 41.57], [-3.6, 0.57, 41.57], [-2.26, 2.01, 40.25], [-4.93, 4.97, 40.18], [-10.32, 4.81, 40.18], [-7.62, 2.01, 40.11], [-0.91, 0.57, 38.78], [-3.6, 3.45, 38.78], [-6.28, 0.57, 38.79], [-8.97, 3.45, 38.79], [-7.62, 4.89, 37.47], [-10.3, 2.08, 37.4], [-4.95, 1.93, 37.4], [-2.25, 4.89, 37.33], [-6.28, 3.46, 36.0], [-8.97, 0.57, 36.0], [-0.91, 3.45, 36.01], [-3.6, 0.57, 36.01], [-2.26, 2.01, 34.69], [-4.93, 4.97, 34.62], [-10.32, 4.81, 34.62], [-7.62, 2.01, 34.55], [-0.91, 0.57, 33.22], [-3.6, 3.45, 33.22], [-6.28, 0.57, 33.23], [-8.97, 3.45, 33.23], [-7.66, 4.89, 31.92], [-10.41, 2.16, 31.82], [-4.84, 1.88, 31.86], [-2.26, 4.94, 31.73], [-6.13, 3.5, 30.65], [-9.19, 0.45, 30.55], [-0.96, 3.54, 30.35], [-3.54, 0.6, 30.34], [-2.18, 2.1, 28.9], [-4.86, 4.87, 29.09], [-10.37, 4.79, 28.83], [-7.61, 1.95, 29.55], [-0.23, 1.55, 27.31], [-3.3, 3.81, 27.4], [-6.52, 0.52, 28.09], [-9.09, 2.87, 28.02], [-7.59, 4.3, 26.84], [-5.08, 1.77, 26.71]], "relaxed_positions_A": [[-2.61, 3.59, 7.72], [-5.29, 2.18, 7.72], [-0.86, 3.67, 7.41], [-3.54, 2.1, 7.41], [-5.39, 4.79, 8.99], [-2.71, 0.98, 8.99], [-3.22, 4.67, 9.11], [-0.54, 1.09, 9.11], [-2.67, 3.79, 10.75], [-5.35, 1.97, 10.75], [-0.78, 3.68, 10.7], [-3.47, 2.08, 10.7], [-5.36, 4.75, 12.36], [-2.68, 1.01, 12.36], [-3.18, 4.67, 12.36], [-0.5, 1.09, 12.36], [-2.67, 3.81, 14.01], [-5.36, 1.96, 14.01], [-0.8, 3.65, 14.01], [-3.48, 2.11, 14.01], [-5.36, 4.75, 15.65], [-2.68, 1.01, 15.65], [-3.18, 4.67, 15.65], [-0.5, 1.09, 15.65], [-2.67, 3.81, 17.3], [-5.36, 1.96, 17.3], [-0.8, 3.65, 17.3], [-3.48, 2.11, 17.3], [-5.36, 4.75, 18.94], [-2.68, 1.01, 18.94], [-3.18, 4.67, 18.94], [-0.5, 1.09, 18.94], [-2.67, 3.81, 20.58], [-5.36, 1.96, 20.58], [-0.8, 3.65, 20.58], [-3.48, 2.11, 20.58], [-5.35, 4.75, 22.22], [-2.67, 1.0, 22.23], [-3.17, 4.65, 22.26], [-0.5, 1.09, 22.24], [-2.68, 3.77, 23.93], [-5.34, 1.93, 23.71], [-0.79, 3.65, 23.98], [-3.47, 2.09, 23.87], [-5.38, 4.55, 25.55], [-2.81, 0.97, 25.64], [-3.18, 4.6, 25.57], [-0.65, 1.06, 25.52], [-7.98, 3.59, 7.72], [-10.66, 2.18, 7.72], [-6.23, 3.67, 7.41], [-8.91, 2.1, 7.41], [-0.03, 4.79, 8.99], [-8.08, 0.98, 8.99], [-8.59, 4.67, 9.11], [-5.9, 1.09, 9.11], [-8.04, 3.79, 10.75], [-10.72, 1.97, 10.75], [-6.15, 3.68, 10.7], [-8.83, 2.08, 10.7], [-10.73, 4.75, 12.36], [-8.05, 1.01, 12.36], [-8.55, 4.67, 12.36], [-5.87, 1.09, 12.36], [-8.04, 3.81, 14.01], [-10.73, 1.96, 14.01], [-6.16, 3.65, 14.01], [-8.85, 2.11, 14.01], [-10.73, 4.75, 15.65], [-8.05, 1.01, 15.65], [-8.55, 4.67, 15.65], [-5.87, 1.09, 15.65], [-8.04, 3.81, 17.3], [-10.73, 1.96, 17.3], [-6.16, 3.65, 17.3], [-8.85, 2.11, 17.3], [-10.73, 4.75, 18.94], [-8.05, 1.01, 18.94], [-8.55, 4.67, 18.94], [-5.87, 1.09, 18.94], [-8.04, 3.81, 20.58], [-10.73, 1.96, 20.58], [-6.16, 3.65, 20.58], [-8.85, 2.11, 20.58], [-0.03, 4.73, 22.26], [-8.09, 1.0, 22.26], [-8.59, 4.67, 22.18], [-5.9, 1.06, 22.14], [-8.09, 3.79, 23.77], [-0.01, 1.94, 23.92], [-6.2, 3.6, 23.81], [-8.88, 2.08, 23.91], [-0.05, 4.78, 25.64], [-8.0, 1.19, 25.7], [-8.66, 4.81, 25.29], [-5.84, 0.92, 25.2], [-0.44, 1.93, 48.67], [-2.2, 5.82, 48.52], [-5.47, 2.99, 46.87], [-9.58, 1.19, 47.0], [-1.21, 3.76, 47.21], [-3.75, 1.22, 47.03], [-2.32, 2.42, 45.6], [-4.99, 5.26, 45.91], [-10.34, 4.95, 45.9], [-7.67, 2.25, 45.83], [-0.92, 0.75, 44.43], [-3.76, 3.8, 44.33], [-6.39, 0.77, 44.47], [-9.01, 3.68, 44.44], [-7.72, 5.14, 43.1], [-10.39, 2.33, 43.03], [-5.04, 2.18, 43.03], [-2.35, 5.14, 42.96], [-6.37, 3.71, 41.64], [-9.06, 0.82, 41.64], [-1.0, 3.7, 41.65], [-3.69, 0.82, 41.65], [-2.35, 2.26, 40.32], [-5.02, 5.22, 40.25], [-10.41, 5.07, 40.25], [-7.71, 2.26, 40.18], [-1.0, 0.82, 38.86], [-3.69, 3.7, 38.86], [-6.37, 0.82, 38.87], [-9.06, 3.7, 38.86], [-7.72, 5.14, 37.54], [-10.39, 2.33, 37.47], [-5.04, 2.18, 37.47], [-2.35, 5.14, 37.4], [-6.37, 3.71, 36.08], [-9.06, 0.82, 36.08], [-1.0, 3.7, 36.08], [-3.69, 0.82, 36.08], [-2.35, 2.26, 34.76], [-5.02, 5.22, 34.69], [-10.41, 5.07, 34.69], [-7.71, 2.26, 34.62], [-1.0, 0.82, 33.3], [-3.69, 3.7, 33.29], [-6.37, 0.82, 33.3], [-9.06, 3.7, 33.3], [-7.71, 5.13, 32.01], [-10.49, 2.42, 31.9], [-4.93, 2.12, 31.91], [-2.36, 5.18, 31.8], [-6.2, 3.76, 30.67], [-9.21, 0.72, 30.67], [-1.07, 3.78, 30.43], [-3.64, 0.83, 30.38], [-2.24, 2.29, 28.97], [-4.98, 5.14, 29.08], [-10.48, 5.12, 29.0], [-7.68, 2.22, 29.59], [-0.23, 1.71, 27.34], [-3.36, 3.96, 27.47], [-6.67, 0.77, 28.07], [-9.32, 3.22, 28.22], [-7.75, 3.85, 26.66], [-5.03, 1.86, 26.7]], "largest_force_eV_per_A": 0.024}, "notes_on_the_results": {"known_limit": "Our DFT code often warns that a k-mesh, which is shifted off Γ, lacks the crystal's symmetry. For 107 bulk crystals with that warning, the HSE06 gaps were within 0.1 eV of VASP's. Its effect on the slabs is untested. ", "warnings": ["ZnSiAs₂'s bare levels, and so the dipole, are those of its partly filled plane, and may be far from a real surface's. So may the line-up, where the crystals hardly bond.", "The joined cell has rearranged, moving an atom of As in ZnSiAs₂ by 1.3 Å, and another search could end elsewhere.", "The crystals have begun to react or mix, and the values include that. These atoms have lost at least half of their shortest bonds to their own crystal, and are bonded to the other: 1 As of ZnSiAs₂ (from Si to N)."]}, "run_times": ["structure search with the learned potential PET-MAD and D3 (160 atoms): 346 s on 16 vCPUs (Intel Xeon).", "r²SCAN+rVV10 potentials and edges of a bulk crystal in our DFT code, 2 runs (8 atoms): 5 to 8 s each on 16 vCPUs (AMD EPYC).", "HSE06 band edges of a bulk crystal in our DFT code, 2 runs (8 atoms): 9 to 18 s each on 16 vCPUs (AMD EPYC, Intel Xeon).", "r²SCAN+rVV10 relaxation of a slab in our DFT code, 5 runs (64 to 160 atoms): 66 to 1,856 s each on 16 vCPUs (AMD EPYC, Intel Xeon).", "r²SCAN+rVV10 single point of a slab in our DFT code, 5 runs (64 to 160 atoms): 23 to 366 s each on 16 vCPUs (AMD EPYC, Intel Xeon)."]}